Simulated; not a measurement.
{"step": "CHCHO* → CHCO* + H*", "face": "Ir(100)", "method": "r²SCAN+rVV10 single points in two plane-wave PAW programs, our DFT code and VASP 6.6.1 (at 600 eV, mostly on its GW or hard potentials, with real-space projectors and from a rough start in RPBE), on a saddle and the minima on its two sides, as rev-vdW-DF2 made them from a learned potential's path. They share the slab of 80 atoms, the k-mesh and the smearing. Both values are without spin, so that they can be compared. rev-vdW-DF2 found no moment at the saddle, though r²SCAN may have a lower, magnetic state. The minima needn't be the lowest states of the reactants and products, and a star marks what is adsorbed. This tests the programs, and says nothing of the functional's own error.", "bonded": {"before": "C to 2 Ir; C to 1 Ir; O to 1 Ir", "top": "C to 2 Ir (×2); O to 1 Ir", "after": "C to 2 Ir (×2); H to 2 Ir; O to 1 Ir"}, "top_above_the_minimum_before_it_eV": {"our DFT code": 0.108, "VASP": 0.11, "difference": "0.002 eV, 1.8% of their mean size"}, "top_above_the_minimum_after_it_eV": {"our DFT code": 0.812, "VASP": 0.813, "difference": "0.001 eV, 0.1% of their mean size"}, "run_times": ["r²SCAN+rVV10 single point on a slab in our DFT code, with a search for lower electronic states, 3 runs (85 atoms): 333 to 834 s each on 16 vCPUs (Intel Xeon)."]}